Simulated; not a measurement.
{"series": "Ordered monolayers: R–PO(OH)₂ → RPO₃H* + ½ H₂; bare Nb(110); 3.72 molecules per nm²", "what_changes": "the tail", "about": "These values are gathered from the members' own records, and the series may have further members that aren't given here. A pair of members is compared in the methods that have both. The methods disagree on it if two put it in opposite orders, each by more than any stated margin, and it's otherwise too close to tell if one is within that margin. Signs are counted likewise. A percentage is null where the mean size is within the margin. Agreement between methods doesn't show that they're right.", "quantities": [{"quantity": "the energy of the equation, per molecule, in eV", "methods_and_checks": ["Plane-wave PAW DFT in VASP 6.6.1, at 0 K with no vibrations. rev-vdW-DF2 relaxed the structures, and r²SCAN+rVV10, optB88-vdW and BEEF-vdW are single points on those. These calculations missed our marks against measured monolayers, as their changes of work function are off by 69 to 87%, mostly too negative, and their energies are unchecked. A second, harder search of 55 random layers found a packing over 0.1 eV lower for 3 of them, by up to 0.3 eV (16%). It moved their changes of work function, which depend strongly on the packing, by about 0.14 eV (12%) on average, and by up to 1.6 eV."], "members": [{"member": "R = butyl", "rev-vdW-DF2": -3.35, "r²SCAN+rVV10": -3.59, "optB88-vdW": -3.6, "BEEF-vdW": -2.9}, {"member": "R = phenyl", "note": "A ring has leant over, and binds the metal through its own carbons, so its values are unlike an upright layer's, which in BEEF-vdW is often the lower. A proton has passed between the cell's heads, which hold 0 and 2 acidic H, so the equation gives only their average form.", "rev-vdW-DF2": -3.72, "r²SCAN+rVV10": -4.12, "optB88-vdW": -3.77, "BEEF-vdW": -2.77}, {"member": "R = octyl", "rev-vdW-DF2": -3.7, "r²SCAN+rVV10": -3.95, "optB88-vdW": -4.09, "BEEF-vdW": -3.18}, {"member": "R = 1H,1H,2H,2H-perfluorodecyl", "note": "Another packing fell 0.70 eV a molecule lower in rev-vdW-DF2, as an acidic H went to a metal atom, or came free, so this layer may not last.", "rev-vdW-DF2": -3.69, "r²SCAN+rVV10": -4.16, "optB88-vdW": -4.29, "BEEF-vdW": -3.46}, {"member": "R = dodecyl", "rev-vdW-DF2": -4.05, "r²SCAN+rVV10": -4.3, "optB88-vdW": -4.58, "BEEF-vdW": -3.47}, {"member": "R = octadecyl", "rev-vdW-DF2": -4.59, "r²SCAN+rVV10": -4.84, "optB88-vdW": -5.34, "BEEF-vdW": -3.9}], "agreement": {"margin": 0.1, "all methods": {"on_each_member's_sign": {"agree": 6, "disagree": 0}, "on_each_pair's_order": {"agree": 10, "disagree": 2, "too_close_to_tell": 3}}, "r²SCAN+rVV10 against rev-vdW-DF2": {"on_each_member's_sign": {"agree": 6, "disagree": 0}, "on_each_pair's_order": {"agree": 12, "disagree": 0, "too_close_to_tell": 3}, "mean_difference": -0.31, "mean_absolute_difference_as_percent_of_the_mean_size": 8.1, "mean_absolute_difference_in_changes_between_members_as_percent_of_their_mean_size": 21.9}, "optB88-vdW against rev-vdW-DF2": {"on_each_member's_sign": {"agree": 6, "disagree": 0}, "on_each_pair's_order": {"agree": 12, "disagree": 0, "too_close_to_tell": 3}, "mean_difference": -0.428, "mean_absolute_difference_as_percent_of_the_mean_size": 11.1, "mean_absolute_difference_in_changes_between_members_as_percent_of_their_mean_size": 64.2}, "BEEF-vdW against rev-vdW-DF2": {"on_each_member's_sign": {"agree": 6, "disagree": 0}, "on_each_pair's_order": {"agree": 10, "disagree": 1, "too_close_to_tell": 4}, "mean_difference": 0.57, "mean_absolute_difference_as_percent_of_the_mean_size": 14.8, "mean_absolute_difference_in_changes_between_members_as_percent_of_their_mean_size": 60.0}}}, {"quantity": "the change of work function, in eV", "methods_and_checks": ["Plane-wave PAW DFT in VASP 6.6.1, at 0 K with no vibrations. rev-vdW-DF2 relaxed the structures, and r²SCAN+rVV10, optB88-vdW and BEEF-vdW are single points on those. These calculations missed our marks against measured monolayers, as their changes of work function are off by 69 to 87%, mostly too negative, and their energies are unchecked. A second, harder search of 55 random layers found a packing over 0.1 eV lower for 3 of them, by up to 0.3 eV (16%). It moved their changes of work function, which depend strongly on the packing, by about 0.14 eV (12%) on average, and by up to 1.6 eV."], "members": [{"member": "R = butyl", "rev-vdW-DF2": -2.06, "r²SCAN+rVV10": -2.23, "optB88-vdW": -2.04, "BEEF-vdW": -1.97}, {"member": "R = phenyl", "note": "A ring has leant over, and binds the metal through its own carbons, so its values are unlike an upright layer's, which in BEEF-vdW is often the lower. A proton has passed between the cell's heads, which hold 0 and 2 acidic H, so the equation gives only their average form.", "rev-vdW-DF2": -1.19, "r²SCAN+rVV10": -1.35, "optB88-vdW": -1.15, "BEEF-vdW": -1.06}, {"member": "R = octyl", "rev-vdW-DF2": -2.0, "r²SCAN+rVV10": -2.16, "optB88-vdW": -1.98, "BEEF-vdW": -1.91}, {"member": "R = 1H,1H,2H,2H-perfluorodecyl", "note": "Another packing fell 0.70 eV a molecule lower in rev-vdW-DF2, as an acidic H went to a metal atom, or came free, so this layer may not last.", "rev-vdW-DF2": -0.4, "r²SCAN+rVV10": -0.56, "optB88-vdW": -0.37, "BEEF-vdW": -0.28}, {"member": "R = dodecyl", "rev-vdW-DF2": -2.0, "r²SCAN+rVV10": -2.17, "optB88-vdW": -1.98, "BEEF-vdW": -1.91}, {"member": "R = octadecyl", "rev-vdW-DF2": -2.0, "r²SCAN+rVV10": -2.16, "optB88-vdW": -1.98, "BEEF-vdW": -1.9}], "agreement": {"margin": 0.3, "all methods": {"on_each_member's_sign": {"agree": 5, "disagree": 0, "too_close_to_tell": 1}, "on_each_pair's_order": {"agree": 9, "disagree": 0, "too_close_to_tell": 6}}, "r²SCAN+rVV10 against rev-vdW-DF2": {"on_each_member's_sign": {"agree": 6, "disagree": 0}, "on_each_pair's_order": {"agree": 9, "disagree": 0, "too_close_to_tell": 6}, "mean_difference": -0.163, "mean_absolute_difference_as_percent_of_the_mean_size": 10.2, "mean_absolute_difference_in_changes_between_members_as_percent_of_their_mean_size": 0.7}, "optB88-vdW against rev-vdW-DF2": {"on_each_member's_sign": {"agree": 6, "disagree": 0}, "on_each_pair's_order": {"agree": 9, "disagree": 0, "too_close_to_tell": 6}, "mean_difference": 0.025, "mean_absolute_difference_as_percent_of_the_mean_size": 1.6, "mean_absolute_difference_in_changes_between_members_as_percent_of_their_mean_size": 1.2}, "BEEF-vdW against rev-vdW-DF2": {"on_each_member's_sign": {"agree": 5, "disagree": 0, "too_close_to_tell": 1}, "on_each_pair's_order": {"agree": 9, "disagree": 0, "too_close_to_tell": 6}, "mean_difference": 0.103, "mean_absolute_difference_as_percent_of_the_mean_size": 6.4, "mean_absolute_difference_in_changes_between_members_as_percent_of_their_mean_size": 2.8}}}]}